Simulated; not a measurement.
{"material": "amorphous Al₅₅Y₄₀Si₅ oxide", "family": "silicate, aluminate and oxynitride glasses", "design": {"Al": 55, "Mg": 0, "Sr": 0, "La": 0, "Y": 40, "Sc": 0, "Ta": 0, "Ti": 0, "nitrogen": 0}, "nominal_atomic_percent": {"Al": 21.78, "Y": 15.84, "Si": 1.98, "O": 60.4}, "method": "One small cell of this glass, which a learned potential quenched from the melt. r²SCAN in the DFT code relaxed the atoms without spin, in a cell whose volume the potential had set, and HSE06 was run on the result. A gap lies between a cell's highest filled and lowest empty levels at Γ, so tail and defect states count. The formation energy is from the elements' crystals and O₂ and N₂ molecules, with no correction. The quench is many orders of magnitude faster than any real melt's, and the glass has no hydrogen or pores, so a deposited film may be denser or lighter. This composition may crystallise or unmix when it is really melted.", "check_against_measurements": "None of these values has been checked against measurements.", "atoms_in_the_cell": {"Al": 17, "O": 47, "Si": 1, "Y": 13}, "shows_crystalline_order": false, "formation_energy_ev_per_atom": -3.409, "r2scan_gap_ev": 4.169, "hse06_gap_ev": 5.209, "relaxation": {"converged": true, "steps": 7, "energy_change_ev": -0.064, "largest_force_left_ev_per_angstrom": 0.026}, "structure_from_the_learned_potential": {"cubic_cell_side_angstrom": 9.988, "positions_angstrom": {"Al": [[9.89, 6.041, 6.882], [4.386, 1.126, 2.367], [0.147, 2.135, 1.798], [2.63, 5.983, 5.405], [2.866, 0.347, 4.595], [7.938, 7.271, 1.768], [7.072, 2.617, 1.929], [0.786, 9.226, 2.633], [6.38, 5.262, 3.265], [7.349, 7.08, 5.195], [5.36, 8.78, 0.728], [3.143, 2.422, 7.002], [4.539, 7.92, 5.571], [9.226, 1.032, 8.112], [1.359, 4.308, 9.303], [7.857, 9.98, 2.453], [3.324, 7.836, 2.658]], "O": [[3.592, 9.344, 5.858], [3.373, 0.889, 8.129], [0.097, 5.374, 8.554], [7.677, 2.579, 5.549], [7.435, 4.251, 7.648], [1.355, 6.815, 6.345], [8.229, 7.376, 9.718], [0.621, 0.54, 8.983], [5.017, 2.427, 6.897], [6.245, 8.432, 5.671], [7.528, 0.722, 8.478], [7.545, 3.913, 2.989], [6.75, 8.757, 1.774], [5.549, 8.621, 8.957], [2.05, 1.582, 5.811], [2.44, 5.509, 0.085], [4.731, 4.586, 3.042], [4.603, 0.413, 0.708], [3.485, 2.57, 1.666], [9.354, 4.68, 5.817], [8.47, 1.538, 1.659], [1.663, 7.809, 2.128], [6.541, 5.971, 1.565], [0.658, 3.164, 0.479], [9.176, 8.743, 2.056], [3.677, 7.103, 4.238], [1.689, 5.32, 4.004], [4.072, 6.647, 6.697], [3.646, 9.556, 3.044], [7.976, 6.758, 3.59], [5.335, 5.383, 8.959], [3.256, 4.239, 5.876], [6.28, 5.661, 5.061], [1.989, 8.128, 8.914], [6.315, 3.143, 0.422], [9.23, 5.847, 1.462], [1.168, 0.711, 1.764], [8.059, 0.248, 4.17], [9.431, 9.817, 6.8], [6.158, 1.323, 2.729], [8.416, 7.016, 6.607], [2.493, 3.289, 8.436], [4.079, 1.649, 4.159], [1.18, 9.716, 4.28], [4.24, 7.496, 1.181], [9.514, 2.554, 7.294], [0.427, 2.841, 3.393]], "Si": [[8.435, 3.555, 6.599]], "Y": [[4.479, 4.604, 0.906], [1.686, 9.379, 7.236], [5.312, 4.681, 6.8], [5.516, 1.38, 8.861], [2.86, 3.503, 3.755], [3.824, 7.05, 8.884], [7.556, 8.536, 7.99], [0.601, 7.139, 0.274], [6.168, 1.082, 5.044], [7.629, 5.165, 9.724], [9.606, 4.985, 3.465], [2.303, 1.424, 9.952], [9.744, 1.298, 5.09]]}}, "structure_relaxed_by_dft": {"cubic_cell_side_angstrom": 9.988, "positions_angstrom": {"Al": [[9.893, 6.02, 6.876], [4.373, 1.152, 2.367], [0.146, 2.13, 1.781], [2.624, 5.985, 5.398], [2.878, 0.354, 4.604], [7.935, 7.261, 1.775], [7.064, 2.618, 1.945], [0.794, 9.221, 2.642], [6.379, 5.258, 3.273], [7.363, 7.068, 5.209], [5.352, 8.802, 0.734], [3.151, 2.389, 7.014], [4.541, 7.917, 5.579], [9.231, 1.033, 8.109], [1.37, 4.298, 9.289], [7.864, 9.981, 2.429], [3.335, 7.853, 2.663]], "O": [[3.613, 9.352, 5.858], [3.375, 0.875, 8.127], [0.11, 5.375, 8.553], [7.683, 2.561, 5.555], [7.42, 4.229, 7.656], [1.339, 6.812, 6.318], [8.227, 7.382, 9.701], [0.637, 0.54, 8.95], [5.015, 2.426, 6.904], [6.255, 8.42, 5.694], [7.543, 0.714, 8.505], [7.55, 3.917, 2.991], [6.753, 8.759, 1.763], [5.548, 8.642, 8.962], [2.052, 1.589, 5.811], [2.43, 5.511, 0.089], [4.735, 4.585, 3.044], [4.596, 0.431, 0.708], [3.48, 2.594, 1.659], [9.331, 4.665, 5.811], [8.46, 1.544, 1.638], [1.677, 7.811, 2.131], [6.54, 5.966, 1.569], [0.671, 3.143, 0.456], [9.182, 8.735, 2.057], [3.677, 7.113, 4.242], [1.69, 5.323, 3.993], [4.058, 6.658, 6.714], [3.647, 9.573, 3.046], [7.969, 6.758, 3.596], [5.35, 5.397, 8.963], [3.264, 4.256, 5.87], [6.277, 5.663, 5.071], [1.965, 8.103, 8.884], [6.291, 3.135, 0.437], [9.221, 5.842, 1.461], [1.153, 0.702, 1.758], [8.053, 0.256, 4.15], [9.416, 9.826, 6.796], [6.149, 1.32, 2.727], [8.422, 7.007, 6.628], [2.537, 3.276, 8.461], [4.082, 1.662, 4.162], [1.186, 9.725, 4.287], [4.241, 7.515, 1.18], [9.517, 2.557, 7.296], [0.428, 2.848, 3.372]], "Si": [[8.424, 3.545, 6.608]], "Y": [[4.474, 4.588, 0.918], [1.676, 9.367, 7.221], [5.299, 4.69, 6.811], [5.529, 1.387, 8.865], [2.844, 3.507, 3.767], [3.82, 7.061, 8.9], [7.548, 8.534, 7.989], [0.619, 7.117, 0.283], [6.168, 1.098, 5.015], [7.609, 5.173, 9.717], [9.604, 4.985, 3.462], [2.314, 1.407, 9.949], [9.752, 1.305, 5.096]]}}, "run_times": ["a learned potential's quench at 7 K/ps in LAMMPS, 4 melts to a run, 4 runs (399 atoms): 2,610 to 3,578 s each on 4 vCPUs (AMD EPYC).", "a learned potential's quench of 6 small cells in LAMMPS (81 atoms): 342 s on 4 vCPUs (AMD EPYC).", "r²SCAN relaxation, 6 runs (78 to 81 atoms): 29 to 83 s each on 16 vCPUs (Intel Xeon).", "r²SCAN single point, 6 runs (78 to 81 atoms): 7 to 22 s each on 16 vCPUs (Intel Xeon).", "HSE06 single point, 6 runs (78 to 81 atoms): 17 to 30 s each on 16 vCPUs (Intel Xeon)."]}